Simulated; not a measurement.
{"property": "how strain changes a point defect's energies", "host": "crystalline InGaZnO4 with Ga and Zn ordered", "formula": "InGaZnO4", "defect": "Ir on a site of Ga", "symbol": "Ir_Ga", "method": "Plane-wave PAW DFT, in a supercell of 168 sites with one k-point away from Γ, Gaussian smearing of 0.01 eV and no symmetry, at 0 K and without vibrations, dispersion or spin–orbit coupling. Each charge starts from its own lowest site, structure and spin, which a search of many sites, rebonded shapes and random moves had found in r²SCAN and HSE06, without strain. HSE06 relaxed the atoms to 0.005 eV/Å without strain, and to 0.01 at each strain of the series. DD-r²SCAN and r²SCAN each moved the atoms again, without strain. Each method has its own lattice and elastic constants, and its cutoff's middle is 510 eV in HSE06, 570 eV in DD-r²SCAN and 570 eV in r²SCAN. DD-r²SCAN is a dielectric-dependent global hybrid on r²SCAN, whose 24.7% of exact exchange is the inverse of r²SCAN's optical permittivity. Each relaxed cell was searched for lower electronic states, with an open shell's net spin held. A strained one starts from the unstrained structure and magnetic order, so another form may come lower under strain. Dipoles come from the stress less the perfect supercell's, averaged over the defect's own symmetry. Charged formation energies have Kumagai and Oba's correction, with r²SCAN's static permittivity and its slope in the strain. Their dipoles take the band edge's own slope, in place of the program's estimated offset.", "known_error": "Against measurements, and as a share of their mean size, HSE06 missed the volumes of 12 dopants in Si, Ge, GaAs and diamond by 20% on average, the pressure shifts of 16 levels in Si, Ge, GaAs and InP by 19%, and the traceless dipoles of 6 defects in Si and diamond by 26%, with every clear sign right. Most of those levels' shifts are largely the band's own. No other host was checked, and so no oxide or nitride.", "definitions": "Strain and stress are positive in tension. The conventional cell's a lies along x and its b in the plane of x and y, and tensors are listed as xx, yy, zz, yz, xz and xy. The elastic dipole is minus the formation energy's slope in the strain, with the atoms' chemical potentials fixed. The relaxation volume is that energy's slope in the pressure, where 1 Å³ is 6.24 meV/GPa. It's the crystal's change of volume at a fixed number of sites. An atom's listed neighbours are only its nearest, and may leave out bonds that are over about a tenth longer. A charged defect's values depend on where its electrons go, and have the Fermi level tied to the valence band's top unless they name the conduction band. Where a strain splits either edge, dipoles and slopes take its mean, while the series takes the highest valence state and the lowest conduction one. Under biaxial strain the crystal is a film on the named plane with a free face, and under uniaxial stress a bar along the named direction with free sides, both by linear elasticity. The values hold only for the printed form and its copies under the host's symmetry. Any form on an unlike site or along an unlike bond wasn't strained, though it can lie close in energy and have slopes of the other sign.", "notes": ["By the search it can also take the charge +3, at which it wasn't strained.", "All the methods share a supercell and k-point that needn't have the host's symmetry. Where an unpaired electron has nearly equal orbitals to choose from, that can pick one or turn the dipole."], "host_crystal": {"space_group": "P2/m", "a_b_c_Å": {"HSE06": [5.751, 3.292, 8.862], "DD-r²SCAN": [5.718, 3.272, 8.774], "r²SCAN": [5.758, 3.296, 8.828]}, "β_in_HSE06_degrees": 103.1, "volume_per_atom_Å3": {"HSE06": 11.67, "DD-r²SCAN": 11.42, "r²SCAN": 11.65}, "bulk_modulus_GPa": {"HSE06": 171, "DD-r²SCAN": 189, "r²SCAN": 176}, "elastic_constants_in_HSE06_GPa": {"C11": 278, "C12": 146, "C13": 133, "C15": 8, "C22": 283, "C23": 132, "C25": -10, "C33": 206, "C35": 2, "C44": 73, "C46": -11, "C55": 71, "C66": 66}, "band_gap_eV": {"HSE06": 3.03, "DD-r²SCAN": 4.2, "r²SCAN": 1.79}, "gap_under_pressure_meV_per_GPa": {"HSE06": 23.1, "DD-r²SCAN": 23.0, "r²SCAN": 19.7}, "dipole_to_add_per_unit_charge_for_the_conduction_band_in_HSE06_eV": [6.1, 8.3, 1.0, 0.0, 0.0, 0.0]}, "states": [{"charge": 2, "net_spin_μB": 0, "structure_in_HSE06": {"point_group_within_0.1_Å": "m", "in_words": "One Ir has 5 O at 1.80 to 2.05 Å, and lies on a site of Ga, which in the perfect crystal has 5 neighbours at a mean 1.95 Å.", "nearest_atoms_Å": ["Ir 0.00 0.00 0.00", "O -1.80 0.01 -0.14", "O 0.89 1.61 -0.13", "O 0.89 -1.61 -0.11", "O 0.01 0.00 1.99", "O -0.05 0.00 -2.05"]}, "Bader_charges_and_volumes_in_HSE06": "Ir +2.02 e and 13.0 Å³; the perfect host's Ga +1.99 e and 8.0 Å³; the perfect host's In +1.98 e and 11.6 Å³; the perfect host's O -1.33 e and 13.1 Å³; the perfect host's Zn +1.35 e and 9.8 Å³", "elastic_dipole_eV": {"HSE06": [9.4, 5.9, 13.7, 0.0, 0.3, 0.0], "DD-r²SCAN": [9.6, 6.2, 15.4, 0.0, 0.1, 0.0], "r²SCAN": [9.7, 6.8, 15.1, 0.0, -0.2, 0.0]}, "relaxation_volume_Å3": {"HSE06": 10.1, "DD-r²SCAN": 9.8, "r²SCAN": 10.5}, "relaxation_volume_with_the_Fermi_level_at_the_conduction_band_Å3": {"HSE06": 17.5, "DD-r²SCAN": 17.2, "r²SCAN": 16.8}, "slopes_of_the_formation_energy": {"meV_per_%_of_biaxial_strain": {"(0 0 1)": {"HSE06": 24, "DD-r²SCAN": 31, "r²SCAN": 22}}, "meV_per_%_of_strain_under_uniaxial_stress": {"[1 0 0]": {"HSE06": -14, "DD-r²SCAN": -12, "r²SCAN": -12}}}}, {"charge": 1, "net_spin_μB": 1, "structure_in_HSE06": {"point_group_within_0.04_Å": "1", "in_words": "One Ir has 5 O at 1.89 to 2.06 Å, and lies on a site of Ga, which in the perfect crystal has 5 neighbours at a mean 1.95 Å. The largest moments, in μB, are 0.65 on Ir and 0.11 on O.", "nearest_atoms_Å": ["Ir 0.00 0.00 0.00", "O -1.87 0.04 -0.25", "O 0.77 1.78 -0.14", "O 0.80 -1.77 -0.14", "O -0.04 0.01 2.01", "O -0.07 0.00 -2.06"]}, "Bader_charges_and_volumes_in_HSE06": "Ir +1.74 e and 14.4 Å³", "elastic_dipole_eV": {"HSE06": [3.7, 8.0, 8.7, -0.1, 0.5, -0.3], "DD-r²SCAN": [4.1, 8.6, 9.9, -0.1, 0.5, -0.3], "r²SCAN": [4.3, 8.5, 9.6, -0.2, 0.4, -0.6]}, "relaxation_volume_Å3": {"HSE06": 6.8, "DD-r²SCAN": 6.8, "r²SCAN": 7.2}, "relaxation_volume_with_the_Fermi_level_at_the_conduction_band_Å3": {"HSE06": 10.5, "DD-r²SCAN": 10.5, "r²SCAN": 10.4}, "slopes_of_the_formation_energy": {"meV_per_%_of_biaxial_strain": {"(0 0 1)": {"HSE06": -5, "DD-r²SCAN": -5, "r²SCAN": -9}}, "meV_per_%_of_strain_under_uniaxial_stress": {"[1 0 0]": {"HSE06": 28, "DD-r²SCAN": 29, "r²SCAN": 26}}}}, {"charge": 0, "net_spin_μB": 2, "structure_in_HSE06": {"point_group_within_0.04_Å": "m", "in_words": "One Ir has 5 O at 2.02 to 2.11 Å, and lies on a site of Ga, which in the perfect crystal has 5 neighbours at a mean 1.95 Å. The largest moments, in μB, are 1.44 on Ir, 0.19 on O, 0.11 on O and 0.11 on O.", "nearest_atoms_Å": ["Ir 0.00 0.00 0.00", "O 0.83 1.83 -0.20", "O 0.83 -1.83 -0.21", "O -0.07 0.00 2.03", "O -0.10 0.00 -2.07", "O -2.08 0.01 -0.36"]}, "Bader_charges_and_volumes_in_HSE06": "Ir +1.42 e and 16.3 Å³", "elastic_dipole_eV": {"HSE06": [5.3, 9.6, 5.1, 0.0, 0.8, 0.0], "DD-r²SCAN": [5.5, 10.9, 6.0, 0.0, 0.9, 0.0], "r²SCAN": [4.7, 10.2, 5.6, 0.0, 0.9, 0.0]}, "relaxation_volume_Å3": {"HSE06": 5.8, "DD-r²SCAN": 6.0, "r²SCAN": 6.0}, "slopes_of_the_formation_energy": {"meV_per_%_of_biaxial_strain": {"(0 0 1)": {"HSE06": -83, "DD-r²SCAN": -90, "r²SCAN": -81}}, "meV_per_%_of_strain_under_uniaxial_stress": {"[1 0 0]": {"HSE06": 1, "DD-r²SCAN": 8, "r²SCAN": 12}}}}], "levels": [{"transition": "(+2/+1)", "above_the_valence_band_eV": {"HSE06": 1.34, "DD-r²SCAN": 1.7, "r²SCAN": 0.55}, "growth_of_its_distance_from_the_valence_band_meV_per_GPa": {"HSE06": -21, "DD-r²SCAN": -19, "r²SCAN": -21}, "growth_of_its_distance_from_the_conduction_band_meV_per_GPa": {"HSE06": 44, "DD-r²SCAN": 42, "r²SCAN": 40}}, {"transition": "(+1/0)", "above_the_valence_band_eV": {"HSE06": 2.22, "DD-r²SCAN": 2.64, "r²SCAN": 1.39}, "growth_of_its_distance_from_the_valence_band_meV_per_GPa": {"HSE06": -6, "DD-r²SCAN": -5, "r²SCAN": -8}, "growth_of_its_distance_from_the_conduction_band_meV_per_GPa": {"HSE06": 29, "DD-r²SCAN": 28, "r²SCAN": 27}}], "agreement_of_the_methods": "Each of the defect's volumes and slopes has 3 methods. Of the 15 that aren't close to zero, they agree on every sign, and their range is a median 9% of the largest size. They agree on the order of the charges' volumes.", "series_in_HSE06": {"hydrostatic_pressure": {"volume_change_%": [-1.5, 0.0, 1.5], "pressure_GPa": [2.68, 0.0, -2.45], "band_gap_eV": [3.092, 3.032, 2.974], "charge_+2": {"change_in_formation_energy_meV": [164, 0, -156], "the_same_at_the_conduction_band_meV": [283, 0, -273], "mean_distance_from_Ir_to_its_4_nearest_O_Å": [1.867, 1.871, 1.876]}, "charge_+1": {"change_in_formation_energy_meV": [112, 0, -107], "the_same_at_the_conduction_band_meV": [171, 0, -165], "mean_distance_from_Ir_to_its_5_nearest_O_Å": [1.963, 1.969, 1.976]}, "charge_0": {"change_in_formation_energy_meV": [95, 0, -92], "mean_distance_from_Ir_to_its_5_nearest_O_Å": [2.042, 2.05, 2.058]}, "(+2/+1)_above_the_valence_band_eV": [1.291, 1.343, 1.393], "(+1/0)_above_the_valence_band_eV": [2.199, 2.215, 2.23]}, "biaxial_strain_on_(0 0 1)": {"strain_%": [-2.0, -1.0, 0.0, 1.0, 2.0], "stress_GPa": [-5.47, -2.64, 0.0, 2.47, 4.77], "volume_change_per_unit_strain": 0.71, "band_gap_eV": [3.303, 3.166, 3.032, 2.904, 2.783], "rise_of_the_valence_top_beyond_its_mean_slope_meV": [0, 0, 0, -1, -5], "charge_+2": {"change_in_formation_energy_meV": [-49, -20, 0, 11, 7], "the_same_at_the_conduction_band_meV": [492, 247, 0, -246, -492], "mean_distance_from_Ir_to_its_4_nearest_O_Å": [1.871, 1.871, 1.871, 1.871, 1.871]}, "charge_+1": {"change_in_formation_energy_meV": [16, 7, 0, -6, -12], "the_same_at_the_conduction_band_meV": [286, 141, 0, -134, -261], "mean_distance_from_Ir_to_its_5_nearest_O_Å": [1.969, 1.969, 1.969, 1.969, 1.969]}, "charge_0": {"change_in_formation_energy_meV": [192, 90, 0, -76, -139], "mean_distance_from_Ir_to_its_5_nearest_O_Å": [2.046, 2.048, 2.05, 2.052, 2.054]}, "(+2/+1)_above_the_valence_band_eV": [1.407, 1.37, 1.343, 1.326, 1.324], "(+1/0)_above_the_valence_band_eV": [2.392, 2.298, 2.215, 2.145, 2.088]}, "uniaxial_stress_along_[1 0 0]": {"strain_%": [-1.0, 0.0, 1.0], "stress_GPa": [-1.73, 0.0, 1.7], "volume_change_per_unit_strain": 0.24, "band_gap_eV": [3.063, 3.032, 3.002], "charge_+2": {"change_in_formation_energy_meV": [15, 0, -18], "the_same_at_the_conduction_band_meV": [76, 0, -79], "mean_distance_from_Ir_to_its_4_nearest_O_Å": [1.871, 1.871, 1.871]}, "charge_+1": {"change_in_formation_energy_meV": [-28, 0, 25], "the_same_at_the_conduction_band_meV": [2, 0, -5], "mean_distance_from_Ir_to_its_5_nearest_O_Å": [1.969, 1.969, 1.969]}, "charge_0": {"change_in_formation_energy_meV": [-3, 0, -8], "mean_distance_from_Ir_to_its_5_nearest_O_Å": [2.049, 2.05, 2.053]}, "(+2/+1)_above_the_valence_band_eV": [1.3, 1.343, 1.386], "(+1/0)_above_the_valence_band_eV": [2.24, 2.215, 2.182]}}, "run_times": ["HSE06 relaxation and search for lower states of the perfect supercell, in the DFT code (168 atoms): 39 s on one H100.", "HSE06 relaxation and search for lower states, in the DFT code, 3 runs (168 atoms): 45 to 54 s each on one H200.", "HSE06 relaxations and searches for lower states under strain of the perfect supercell, in the DFT code, 3 runs (168 atoms): 62 to 110 s each on one H200.", "HSE06 relaxations and searches for lower states under strain, in the DFT code, 2 runs (168 atoms): 296 to 329 s each on one H200.", "HSE06 relaxations and searches for lower states under strain, in the DFT code (168 atoms): 288 s on one H100.", "DD-r²SCAN relaxation and search for lower states of the perfect supercell, in the DFT code (168 atoms): 48 s on one H200.", "DD-r²SCAN relaxation and search for lower states, in the DFT code, 3 runs (168 atoms): 72 to 75 s each on one H200.", "r²SCAN relaxation and search for lower states of the perfect supercell, in the DFT code (168 atoms): 88 s on 16 vCPUs (AMD EPYC).", "r²SCAN relaxation and search for lower states, in the DFT code, 3 runs (168 atoms): 328 to 366 s each on 16 vCPUs (AMD EPYC)."]}